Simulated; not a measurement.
{"formula": "GaMo4Te4S4", "space_group": "F-43m", "property": "magnetic ground state among collinear orders", "method": {"name": "r²SCAN", "program": "dft", "known_error": "On insulators without a U in our tests, it told rightly whether a magnet has a net moment or is an antiferromagnet in 124 of 135, missed measured ordered moments by 0.4 μB on average, and gave an order to 9 of 22 that really have none. Its competing phases and elements may have used any of our builds. Put on one zero, their energies agreed within 0.13 meV per atom in nine of ten, but about one magnetic run in fifty ended in another state."}, "notes": ["The moments are spins alone, and a site's is that within a sphere whose radius is about 0.4 of its atom's shortest bond.", "The values with spin–orbit coupling rest on a further run, with no atom moved and the spins started along c. All the others leave it out."], "caution": "Some of these results are doubtful; see the notes after them.", "structure": {"cell": {"a": 10.658}, "sites": [["Ga", "4a", 0, 0, 0], ["Mo", "16e", 0.4064, 0.4064, 0.4064], ["Te", "16e", 0.137, 0.137, 0.137], ["S", "16e", 0.6237, 0.6237, 0.6237]], "relaxed_in": "r²SCAN", "starting_structure": "a guess, made by putting other elements into another crystal's structure, and relaxing or resizing it with learned potentials"}, "values": {"magnetic_order": "ferromagnetic", "kind_of_order_is_decided_in_this_method": false, "net_moment_μB_per_formula_unit": 1.0, "magnetisation_T": 0.039, "site_moments_μB": {"Mo": 0.18}, "with_spin_orbit": {"sizes_of_spin_moments_μB": {"Mo": 0.17}, "net_spin_moment_μB_per_formula_unit": 0.99}, "without_it_on_the_same_k_points": {"sizes_of_spin_moments_μB": {"Mo": 0.18}, "net_spin_moment_μB_per_formula_unit": 1.0}, "list_of_orders_from_another_structure_or_filling": [{"order": "parallel spins with another filling of the orbitals", "energy_meV_per_magnetic_atom": -8.0}, {"order": "spins opposed in 2/3 of the Mo–Mo pairs at 4.71 Å", "energy_meV_per_magnetic_atom": -7.7}, {"order": "parallel spins", "energy_meV_per_magnetic_atom": 0}, {"order": "no moments", "energy_meV_per_magnetic_atom": 10.9}]}, "ground_state": {"method": "r²SCAN", "program": "dft", "energy_above_hull_meV_per_atom": 0}, "notes_on_the_results": {"notes": ["By their coarse meshes of k-points, the list's energies can be several meV off.", "The runs in the list of orders had another structure, spin state or filling of the orbitals than the ground state, so their energies don't measure the coupling of its spins.", "The magnetic order is undecided, since no other order was obtained on this structure. The values are for the one that reached it.", "This is the lowest state found from 15 collinear starts. The list's distances and energies, per Mo, are from rougher runs with fewer k-points, on the structure to which parallel spins first relaxed. The lowest of them is this state.", "Parallel spins gain 34 meV per Mo on leaving the crystal's symmetry, under which the electrons share a degenerate level's orbitals equally. That comes from filling some of those orbitals rather than others, together with the distortion, and mostly from the filling if the atoms hardly move. No other order was obtained there, so none is compared with it.", "A distortion to a lower symmetry strains the crystal by up to 0.9% and shifts atoms by up to 0.05 Å, which is averaged out in the structure that is given. Before that averaging, half of Mo has 3 S (2 at 2.35 and 1 at 2.36 Å) and half has 3 S (2 at 2.37 and 1 at 2.38 Å).", "In r²SCAN, a gap as narrow as this crystal's is often half the real one, or less."]}}